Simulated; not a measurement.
{"series": "Adsorption of the compounds MH4 on α-cristobalite SiO₂(101) with 2.4 OSiMe₃ and 2.4 OH per nm², beyond DFT", "what_changes": "the central atom M", "about": "These values are gathered from the members' own records, and the series may have further members that aren't given here. A pair of members is compared in the methods that have both. The methods disagree on it if two put it in opposite orders, each by more than any stated margin, and it's otherwise too close to tell if one is within that margin. Signs are counted likewise. A percentage is null where the mean size is within the margin. Agreement between methods doesn't show that they're right.", "quantities": [{"quantity": "adsorption energy, in eV", "methods_and_checks": ["Plane-wave PAW DFT, with one adsorbate in a periodic slab's cell. A learned potential proposed the poses, r²SCAN+rVV10 relaxed the best, and the other functionals took its lowest structure, which they relaxed again on metals and left as it was elsewhere, so another form may be lower in them. Each value is for the lowest structure found in which the adsorbate stays whole, counted from the clean slab and the free adsorbate, and is negative for binding. A member that reacted in every start, or in effect in its lowest structure, is missing. Reactions weren't searched for and no barrier was calculated, so a member with no remark on a lower product may be only metastable too. Members can also differ in their cell, as each one's coverage shows, and unlike surfaces in their slab's thickness and in how fully they're ended. The methods beyond DFT are single points on r²SCAN+rVV10's structures. The RPA takes the whole slab and PBEsol's orbitals, and rSE adds renormalised single excitations. A CCSD(T)-corrected value is RPA+rSE's on the slab, or failing that r²SCAN+rVV10's, plus CCSD(T)'s difference from it on a capped cluster."], "members": [{"member": "CH4", "note": "0.6 per nm²; no bond to the surface, reaching below the outermost atoms; in r²SCAN+rVV10 its class is unchecked against measurements; in CCSD(T) its class is unchecked against measurements", "CCSD(T)-corrected": -0.19, "RPA+rSE": -0.2, "RPA": -0.13, "r²SCAN+rVV10": -0.22, "rev-vdW-DF2": -0.19, "RPBE-D3": -0.22, "HSE06-D3": -0.23, "ωB97M-V": -0.24}, {"member": "SiH4", "note": "0.6 per nm²; no bond to the surface, reaching below the outermost atoms; in r²SCAN+rVV10 its class is unchecked against measurements; in CCSD(T) its class is unchecked against measurements", "CCSD(T)-corrected": -0.26, "RPA+rSE": -0.27, "RPA": -0.17, "r²SCAN+rVV10": -0.28, "rev-vdW-DF2": -0.25, "RPBE-D3": -0.24, "HSE06-D3": -0.35, "ωB97M-V": -0.34}], "agreement": {"margin": 0.05, "all methods": {"on_each_member's_sign": {"agree": 2, "disagree": 0}, "on_each_pair's_order": {"agree": 0, "disagree": 0, "too_close_to_tell": 1}}, "RPA+rSE against CCSD(T)-corrected": {"on_each_member's_sign": {"agree": 2, "disagree": 0}, "on_each_pair's_order": {"agree": 1, "disagree": 0}, "mean_difference": -0.01, "mean_absolute_difference_as_percent_of_the_mean_size": 4.4, "mean_absolute_difference_in_changes_between_members_as_percent_of_their_mean_size": 0.0}, "RPA against CCSD(T)-corrected": {"on_each_member's_sign": {"agree": 2, "disagree": 0}, "on_each_pair's_order": {"agree": 0, "disagree": 0, "too_close_to_tell": 1}, "mean_difference": 0.075, "mean_absolute_difference_as_percent_of_the_mean_size": 33.3, "mean_absolute_difference_in_changes_between_members_as_percent_of_their_mean_size": 42.9}, "r²SCAN+rVV10 against CCSD(T)-corrected": {"on_each_member's_sign": {"agree": 2, "disagree": 0}, "on_each_pair's_order": {"agree": 1, "disagree": 0}, "mean_difference": -0.025, "mean_absolute_difference_as_percent_of_the_mean_size": 11.1, "mean_absolute_difference_in_changes_between_members_as_percent_of_their_mean_size": 14.3}, "rev-vdW-DF2 against CCSD(T)-corrected": {"on_each_member's_sign": {"agree": 2, "disagree": 0}, "on_each_pair's_order": {"agree": 1, "disagree": 0}, "mean_difference": 0.005, "mean_absolute_difference_as_percent_of_the_mean_size": 2.2, "mean_absolute_difference_in_changes_between_members_as_percent_of_their_mean_size": 14.3}, "RPBE-D3 against CCSD(T)-corrected": {"on_each_member's_sign": {"agree": 2, "disagree": 0}, "on_each_pair's_order": {"agree": 0, "disagree": 0, "too_close_to_tell": 1}, "mean_difference": -0.005, "mean_absolute_difference_as_percent_of_the_mean_size": 11.1, "mean_absolute_difference_in_changes_between_members_as_percent_of_their_mean_size": 71.4}, "HSE06-D3 against CCSD(T)-corrected": {"on_each_member's_sign": {"agree": 2, "disagree": 0}, "on_each_pair's_order": {"agree": 1, "disagree": 0}, "mean_difference": -0.065, "mean_absolute_difference_as_percent_of_the_mean_size": 28.9, "mean_absolute_difference_in_changes_between_members_as_percent_of_their_mean_size": 71.4}, "ωB97M-V against CCSD(T)-corrected": {"on_each_member's_sign": {"agree": 2, "disagree": 0}, "on_each_pair's_order": {"agree": 1, "disagree": 0}, "mean_difference": -0.065, "mean_absolute_difference_as_percent_of_the_mean_size": 28.9, "mean_absolute_difference_in_changes_between_members_as_percent_of_their_mean_size": 42.9}}}]}